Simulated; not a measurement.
{"formula": "Sr2WN3", "space_group": "P-1", "property": "lattice thermal conductivity", "of": {"temperature_K": 300}, "method": {"name": "the phonons' Boltzmann equation with three-phonon, four-phonon and isotope scattering, and wave-like tunnelling between branches, on forces from r²SCAN", "program": "The DFT code, phono3py 4.13 and FourPhonon 1.3, with our own scripts for the force constants", "known_error": "In our test of r²SCAN near 300 K on 44 crystals that are bonded in three dimensions, it lay typically 13% above single crystals' measured values and 50% above polycrystals', and one in ten was off by a factor of 2."}, "notes": ["The crystal is taken as perfectly ordered, and any mixing of its elements on one kind of site, as in a solid solution, would usually lower the conductivity, and greatly if their masses differ widely.", "The conductivity is a mean over directions, for the perfect lattice as it is at 0 K, whether or not that survives to this temperature.", "The force constants were fitted to the forces in 142 randomly displaced supercells, with Born charges found by perturbation theory with r²SCAN.", "The strongest bonds set the cubic forces' share, which says little of a loosely held atom.", "The carriers' medians are weighted by the heat that each mode carries, and that of the free path needn't be the product of the other two. These medians follow whichever modes still carry the heat, so more scattering can raise them.", "Branches are counted from the lowest at each wavevector.", "The phonons' mesh has 729 wavevectors, and a listed mode's share of the heat is that of all its equivalent wavevectors together. The modes nearest Γ also stand for the longer waves that the mesh misses, so their shares, and those of the lowest frequencies, depend on the mesh.", "Tunnelling between branches is in the conductivity, and is left out of the shares of the heat and of the medians.", "An element's sites are numbered in the order in which the structure lists them.", "Wavevectors q are in the reciprocal axes of the conventional cell.", "The values leave out spin–orbit coupling.", "The remaining notes are on the crystal's structure and ground state.", "The gap in r²SCAN is typically 20 to 30% too narrow, by our tests."], "structure": {"cell": {"a": 5.939, "b": 6.154, "c": 6.884, "alpha": 72.69, "beta": 68.51, "gamma": 63.92}, "sites": [["Sr", "2i", 0.0822, 0.1923, 0.1815], ["Sr", "2i", 0.3457, 0.5648, 0.2892], ["W", "2i", 0.3482, 0.0629, 0.6935], ["N", "2i", 0.0988, 0.3662, 0.7548], ["N", "2i", 0.3129, 0.9036, 0.4917], ["N", "2i", 0.4106, 0.829, 0.9239]], "relaxed_in": "r²SCAN", "starting_structure": "a guess, made by putting other elements into another crystal's structure, and relaxing or resizing it with learned potentials"}, "values": {"conductivity_W_per_m_K": 3.4, "conductivity_by_axis_W_per_m_K": {"a": 2.8, "b": 3.4, "c": 3.5}, "principal_conductivities_W_per_m_K": [2.7, 3.4, 4.0], "isotopically_pure_conductivity_W_per_m_K": 3.4, "conductivity_in_100_nm_grains_W_per_m_K": 2.5, "conductivity_by_axis_within_one_100_nm_grain_W_per_m_K": {"a": 2.0, "b": 2.4, "c": 2.6}, "frequency_below_which_heat_is_carried_in_100_nm_grains_cm-1": {"50%": 62, "90%": 169}, "percent_of_heat_by_the_lowest_three_branches_in_100_nm_grains": 65, "lattice_thermal_diffusivity_mm2_per_s": 1.7, "isochoric_heat_capacity_MJ_per_m3_K": 1.95, "heat_carriers": {"median_free_path_nm": 26, "median_speed_km_per_s": 2.4, "median_lifetime_ps": 9.4, "percent_of_heat_capacity_that_carries_half_the_heat": 1.0}, "frequency_below_which_heat_is_carried_cm-1": {"50%": 52, "90%": 146}, "percent_of_heat_by_frequency_cm-1": {"0 to 25": 14, "25 to 50": 34, "50 to 75": 23, "75 to 100": 9, "100 to 125": 6, "125 to 150": 4, "150 to 175": 3, "175 to 200": 1, "200 to 225": 1, "over 225": 5}, "percent_of_heat_by_branch": {"1": 19, "2": 29, "3": 27, "4": 4, "5": 2, "6": 2, "7 to 36": 18}, "modes_that_carry_the_most_heat": [{"branch": 3, "at": "q = (0, 1/9, 0)", "equivalent_wavevectors": 2, "frequency_cm-1": 35, "speed_km_per_s": 5.0, "lifetime_ps": 30, "percent_of_heat": 2.5}, {"branch": 3, "at": "q = (1/9, 0, 1/9)", "equivalent_wavevectors": 2, "frequency_cm-1": 36, "speed_km_per_s": 4.4, "lifetime_ps": 36, "percent_of_heat": 2.2}, {"branch": 3, "at": "q = (1/9, 0, 0)", "equivalent_wavevectors": 2, "frequency_cm-1": 34, "speed_km_per_s": 4.5, "lifetime_ps": 31, "percent_of_heat": 2.1}, {"branch": 2, "at": "q = (1/9, 0, 0)", "equivalent_wavevectors": 2, "frequency_cm-1": 19, "speed_km_per_s": 2.8, "lifetime_ps": 78, "percent_of_heat": 2.0}, {"branch": 3, "at": "q = (0, 0, 1/9)", "equivalent_wavevectors": 2, "frequency_cm-1": 29, "speed_km_per_s": 5.0, "lifetime_ps": 26, "percent_of_heat": 1.8}, {"branch": 2, "at": "q = (0, 0, 1/9)", "equivalent_wavevectors": 2, "frequency_cm-1": 16, "speed_km_per_s": 2.7, "lifetime_ps": 78, "percent_of_heat": 1.6}, {"branch": 3, "at": "q = (1/9, 1/9, 0)", "equivalent_wavevectors": 2, "frequency_cm-1": 35, "speed_km_per_s": 4.5, "lifetime_ps": 21, "percent_of_heat": 1.4}, {"branch": 3, "at": "q = (1/9, 1/9, 1/9)", "equivalent_wavevectors": 2, "frequency_cm-1": 33, "speed_km_per_s": 4.3, "lifetime_ps": 20, "percent_of_heat": 1.2}], "heat_capacity_weighted_anharmonic_linewidth_percent_of_frequency": 2.3, "cubic_forces_at_classical_thermal_displacements_percent_of_harmonic": 15, "four_phonon_percent_of_heat_carrying_phonons_scattering": 7, "tunnelling_percent_of_conductivity": 7}, "ground_state": {"method": "r²SCAN", "program": "dft", "energy_above_hull_meV_per_atom": 31, "magnetic_order": "none"}, "notes_on_the_results": {"notes": ["The direction of the lowest principal value lies 17° from a.", "The conductivity would be 7% higher without four-phonon scattering, and unchanged in the relaxation-time approximation.", "Our own correction for the longest sound waves, which phono3py's mesh samples poorly, gives 12% of the conductivity.", "The grains' walls are taken to scatter every phonon. The conductivity in grains includes 0.23 W/(m K) of tunnelling, which was calculated again with the walls' scattering added to the modes' widths. The values by axis within one grain include tunnelling.", "Tunnelling isn't calculated again for the mean values without four-phonon scattering and with one isotope of each element, but is held at 0.23 W/(m K).", "By the fitted force constants, the lowest optical mode at Γ is 84 cm⁻¹, with 74% of its kinetic energy on Sr (50% on Sr2 and 23% on Sr1) and 19% on W; and the lowest mode of the waves that double the cell, at q = (1/2, 1/2, 0), is 45 cm⁻¹, with 46% of its kinetic energy on W, 40% on Sr (22% on Sr1 and 19% on Sr2) and 14% on N. A mode can be low because its atoms are heavy, so these shares needn't show which atom is held most loosely.", "A separate calculation of its harmonic spectrum, by frozen waves, found no imaginary mode at its own wavevectors."]}, "run_times": {"this_property": ["Drawing of randomly displaced supercells: 2 s on 4 vCPUs (Intel Xeon).", "r²SCAN single point, 116 runs: from 5 s (48 atoms, 9 k-points) to 43 s (60 atoms, 3×3×3 k-mesh) on 16 vCPUs, summing to 26 min.", "r²SCAN single point, 30 runs (36 atoms): from 22 s (9 k-points) to 30 s (12 k-points) on 4 vCPUs, summing to 14 min.", "r²SCAN DFPT permittivity and Born charges with their ground state (12 atoms, 120 k-points, further k-points of its own for the field's response): 36 s on 16 vCPUs (AMD EPYC).", "phono3py and FourPhonon, phonon Boltzmann transport with three-phonon scattering and randomly sampled four-phonon processes, after a fit of force constants to given forces (12 atoms, 729 three-phonon q-points): 7.8 min on 16 vCPUs (AMD EPYC).", "Together these used 10 vCPU-hours."]}}